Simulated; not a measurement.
{"series": "Wet etching by two HF, with 3 further water molecules: Ge(SiH₃)–SiH₃, with H or OH on the centre", "what_changes": "the number of OH groups on the centre", "about": "These values are gathered from the members' own records, and the series may have further members that aren't given here. A pair of members is compared in the methods that have both. The methods disagree on it if two put it in opposite orders, each by more than any stated margin, and it's otherwise too close to tell if one is within that margin. Signs are counted likewise. A percentage is null where the mean size is within the margin. Agreement between methods doesn't show that they're right.", "quantities": [{"quantity": "the free-energy barrier at 25 °C, in kJ/mol, as the largest rise from the separate reactants, their complex or an intermediate", "methods_and_checks": ["Each cluster is a free molecule, whose name gives the bond that breaks after a dash, or as atoms 1 and 2 of its SMILES, and one step's rate isn't a film's etch rate. The functionals' values are def2-TZVPD single points by PySCF 2.15.1, in SMD water unless another continuum is named, on B3LYP-D4's structures, which a learned potential proposed, and with B3LYP-D4's vibrations. Any CCSD(T) is Psi4 1.11's DLPNO, with MP2's correction to the basis limit and ωB97M-V's solvation. The separate reactants are the cluster alone, and the etchant with its waters, each at 1 mol/L but for water, which is pure. Every method's barrier is along the path whose top is the lowest found by ωB97M-V, though it may start from a minimum beside that path, and every method's highest free energy is on that same path, which needn't be the lowest by the other methods. These calculations missed their check against measurements. ωB97M-V's barriers are 13 kJ/mol (17%) off on average for molecules in water, and order 49 of 53 clearly different pairs rightly, but its differences are about as far off as the measured ones are large. Against films' etch rates it's 27 kJ/mol (30%) off for Si, Ge and their compounds, and 44 (54%) too low for metals' oxides. It orders only 24 of 35 clear pairs of films rightly, and wrongly makes nitride faster than silica in dilute HF, and Ge slower than Si in H₂O₂.", "The etchant's parts start together, and the cost of bringing them together from a dilute bath is left out."], "members": [{"member": "GeH₂(SiH₃)–SiH₃", "note": "Direct. Its zero leaves out the coming together of HF and HF from a dilute bath, whose free energy is +4 kJ/mol by ωB97M-V at 1 mol/L, from three waters round each.", "ωB97M-V": 178.8, "PBE0-D3(BJ)": 181.7, "r²SCAN-D4": 171.8, "LC-ωPBE-D3(BJ)": 188.5, "ωB97M-V in C-PCM": 196.6}, {"member": "Ge(SiH₃)(OH)₂–SiH₃", "note": "Direct. Its zero leaves out the coming together of HF and HF from a dilute bath, whose free energy is +4 kJ/mol by ωB97M-V at 1 mol/L, from three waters round each.", "ωB97M-V": 151.7, "PBE0-D3(BJ)": 148.6, "r²SCAN-D4": 142.7, "LC-ωPBE-D3(BJ)": 166.7, "ωB97M-V in C-PCM": 162.3}], "agreement": {"margin": 4.0, "all methods": {"on_each_member's_sign": {"agree": 2, "disagree": 0}, "on_each_pair's_order": {"agree": 1, "disagree": 0}}, "PBE0-D3(BJ) against ωB97M-V": {"on_each_member's_sign": {"agree": 2, "disagree": 0}, "on_each_pair's_order": {"agree": 1, "disagree": 0}, "mean_difference": -0.1, "mean_absolute_difference_as_percent_of_the_mean_size": 1.8, "mean_absolute_difference_in_changes_between_members_as_percent_of_their_mean_size": 22.1}, "r²SCAN-D4 against ωB97M-V": {"on_each_member's_sign": {"agree": 2, "disagree": 0}, "on_each_pair's_order": {"agree": 1, "disagree": 0}, "mean_difference": -8.0, "mean_absolute_difference_as_percent_of_the_mean_size": 4.8, "mean_absolute_difference_in_changes_between_members_as_percent_of_their_mean_size": 7.4}, "LC-ωPBE-D3(BJ) against ωB97M-V": {"on_each_member's_sign": {"agree": 2, "disagree": 0}, "on_each_pair's_order": {"agree": 1, "disagree": 0}, "mean_difference": 12.3, "mean_absolute_difference_as_percent_of_the_mean_size": 7.5, "mean_absolute_difference_in_changes_between_members_as_percent_of_their_mean_size": 19.6}, "ωB97M-V in C-PCM against ωB97M-V": {"on_each_member's_sign": {"agree": 2, "disagree": 0}, "on_each_pair's_order": {"agree": 1, "disagree": 0}, "mean_difference": 14.2, "mean_absolute_difference_as_percent_of_the_mean_size": 8.6, "mean_absolute_difference_in_changes_between_members_as_percent_of_their_mean_size": 26.6}}}, {"quantity": "the path's highest free energy above the separate reactants at 25 °C, in kJ/mol", "methods_and_checks": ["Each cluster is a free molecule, whose name gives the bond that breaks after a dash, or as atoms 1 and 2 of its SMILES, and one step's rate isn't a film's etch rate. The functionals' values are def2-TZVPD single points by PySCF 2.15.1, in SMD water unless another continuum is named, on B3LYP-D4's structures, which a learned potential proposed, and with B3LYP-D4's vibrations. Any CCSD(T) is Psi4 1.11's DLPNO, with MP2's correction to the basis limit and ωB97M-V's solvation. The separate reactants are the cluster alone, and the etchant with its waters, each at 1 mol/L but for water, which is pure. Every method's barrier is along the path whose top is the lowest found by ωB97M-V, though it may start from a minimum beside that path, and every method's highest free energy is on that same path, which needn't be the lowest by the other methods. These calculations missed their check against measurements. ωB97M-V's barriers are 13 kJ/mol (17%) off on average for molecules in water, and order 49 of 53 clearly different pairs rightly, but its differences are about as far off as the measured ones are large. Against films' etch rates it's 27 kJ/mol (30%) off for Si, Ge and their compounds, and 44 (54%) too low for metals' oxides. It orders only 24 of 35 clear pairs of films rightly, and wrongly makes nitride faster than silica in dilute HF, and Ge slower than Si in H₂O₂.", "The etchant's parts start together, and the cost of bringing them together from a dilute bath is left out."], "members": [{"member": "GeH₂(SiH₃)–SiH₃", "ωB97M-V": 178.8, "PBE0-D3(BJ)": 181.7, "r²SCAN-D4": 171.8, "LC-ωPBE-D3(BJ)": 188.5, "ωB97M-V in C-PCM": 196.6}, {"member": "Ge(SiH₃)(OH)₂–SiH₃", "ωB97M-V": 151.7, "PBE0-D3(BJ)": 148.6, "r²SCAN-D4": 142.7, "LC-ωPBE-D3(BJ)": 166.7, "ωB97M-V in C-PCM": 162.3}], "agreement": {"margin": 4.0, "all methods": {"on_each_member's_sign": {"agree": 2, "disagree": 0}, "on_each_pair's_order": {"agree": 1, "disagree": 0}}, "PBE0-D3(BJ) against ωB97M-V": {"on_each_member's_sign": {"agree": 2, "disagree": 0}, "on_each_pair's_order": {"agree": 1, "disagree": 0}, "mean_difference": -0.1, "mean_absolute_difference_as_percent_of_the_mean_size": 1.8, "mean_absolute_difference_in_changes_between_members_as_percent_of_their_mean_size": 22.1}, "r²SCAN-D4 against ωB97M-V": {"on_each_member's_sign": {"agree": 2, "disagree": 0}, "on_each_pair's_order": {"agree": 1, "disagree": 0}, "mean_difference": -8.0, "mean_absolute_difference_as_percent_of_the_mean_size": 4.8, "mean_absolute_difference_in_changes_between_members_as_percent_of_their_mean_size": 7.4}, "LC-ωPBE-D3(BJ) against ωB97M-V": {"on_each_member's_sign": {"agree": 2, "disagree": 0}, "on_each_pair's_order": {"agree": 1, "disagree": 0}, "mean_difference": 12.3, "mean_absolute_difference_as_percent_of_the_mean_size": 7.5, "mean_absolute_difference_in_changes_between_members_as_percent_of_their_mean_size": 19.6}, "ωB97M-V in C-PCM against ωB97M-V": {"on_each_member's_sign": {"agree": 2, "disagree": 0}, "on_each_pair's_order": {"agree": 1, "disagree": 0}, "mean_difference": 14.2, "mean_absolute_difference_as_percent_of_the_mean_size": 8.6, "mean_absolute_difference_in_changes_between_members_as_percent_of_their_mean_size": 26.6}}}]}